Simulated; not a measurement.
{"series": "Local modes of C_O–N_O in monoclinic ZrO₂, by charge", "what_changes": "the charge", "about": "These values are gathered from the members' own records, and the series may have further members that aren't given here. A pair of members is compared in the methods that have both. The methods disagree on it if two put it in opposite orders, each by more than any stated margin, and it's otherwise too close to tell if one is within that margin. Signs are counted likewise. A percentage is null where the mean size is within the margin. Agreement between methods doesn't show that they're right.", "quantities": [{"quantity": "the harmonic wavenumber of the highest local vibrational mode of the defect's light atoms and their neighbours, in cm⁻¹", "methods_and_checks": ["Plane-wave PAW DFT in VASP, by finite displacements, in cells of 64 to 224 sites. Each method relaxes the defect itself, on one fixed lattice. A mode counts as local only outside the host's phonon bands, so a defect with none may still vibrate faster than one whose mode lies in a gap between them. Another method's value is for the mode that is highest in r²SCAN, though it may not be that method's own highest. It's r²SCAN's value times their ratio, which may be from a smaller cell or fewer k-points. A small v is a vacancy. For modes of heavier atoms, r²SCAN passed a check against 45 measured lines in semiconductors, with none in an oxide. It found no mode for one. Its harmonic values of the rest were 2.0% off on average and 9% at worst, and its changes between defects in one host were 8% off, with the right sign in 269 of the 270 that were over 3%. HSE06 was about 2% off, and PBEsol and RPBE 3 to 4% too low."], "members": [{"member": "+1", "note": "In r²SCAN it lies 87% above the host's phonon bands. The light atom with the largest share is C (56%), which is nearest to N at 1.28 Å and Zr at 2.34 Å.", "r²SCAN": 1506.0, "HSE06": 1550.0, "PBEsol": 1498.0, "RPBE": 1478.0}, {"member": "+2", "note": "In r²SCAN it lies 116% above the host's phonon bands. The light atom with the largest share is C (54%), which is nearest to N at 1.23 Å and Zr at 2.29 Å.", "r²SCAN": 1741.0, "HSE06": 1790.0, "PBEsol": 1709.0, "RPBE": 1701.0}, {"member": "+3", "note": "In r²SCAN it lies 158% above the host's phonon bands. The light atom with the largest share is C (54%), which is nearest to N at 1.18 Å and Zr at 2.46 Å.", "r²SCAN": 2083.0, "HSE06": 2151.0, "PBEsol": 2013.0, "RPBE": 2017.0}], "agreement": {"margin": 10.0, "all methods": {"on_each_member's_sign": {"agree": 3, "disagree": 0}, "on_each_pair's_order": {"agree": 3, "disagree": 0}}, "HSE06 against r²SCAN": {"on_each_member's_sign": {"agree": 3, "disagree": 0}, "on_each_pair's_order": {"agree": 3, "disagree": 0}, "mean_difference": 53.7, "mean_absolute_difference_as_percent_of_the_mean_size": 3.0, "mean_absolute_difference_in_changes_between_members_as_percent_of_their_mean_size": 4.2}, "PBEsol against r²SCAN": {"on_each_member's_sign": {"agree": 3, "disagree": 0}, "on_each_pair's_order": {"agree": 3, "disagree": 0}, "mean_difference": -36.7, "mean_absolute_difference_as_percent_of_the_mean_size": 2.1, "mean_absolute_difference_in_changes_between_members_as_percent_of_their_mean_size": 10.7}, "RPBE against r²SCAN": {"on_each_member's_sign": {"agree": 3, "disagree": 0}, "on_each_pair's_order": {"agree": 3, "disagree": 0}, "mean_difference": -44.7, "mean_absolute_difference_as_percent_of_the_mean_size": 2.5, "mean_absolute_difference_in_changes_between_members_as_percent_of_their_mean_size": 6.6}}}]}